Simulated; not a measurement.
{"material": "Pm-3n W(110) on P-4m2 AlInAs₂(100) [zincblende (110)]", "family": "metals on semiconductors and insulators", "design": {"substrate": "AlInAs2", "film": "W Pm-3n", "fit": 1}, "method": "One abrupt interface between two stoichiometric slabs in vacuum, at 0 K, with the film strained to the substrate. Indices are on the axes of each space group's standard setting. Each crystal was relaxed beforehand in r²SCAN+rVV10 in VASP. The learned potential PET-MAD ranked its faces and endings, and with D3 chose the arrangement, and but for magnetic metals and some other magnets set the film's thinning and inner displacements and each slab's far face, which DFT holds as they are. r²SCAN+rVV10 in our DFT code (PAW, 480 eV, dipole correction) relaxed up to 6 Å on each side of the interface, and the same atoms of each slab alone, for up to three pairs of endings. The values are those of the pair with the highest work of separation less the cost of its two cuts, which is the potential's less what the bare slabs gain in DFT. Band edges are those of the unstrained bulk crystals in HSE06, plus any spin–orbit shift from r²SCAN in VASP, lined up by the atoms' potentials in each slab's middle, and followed to the interface along any field there.", "check_against_measurements": {"summary": "The barriers were compared with published measurements on 249 pairs, whatever face was measured and with a pair's two barriers related by its measured gap, and were 0.45 eV off for electrons and 0.53 for holes (root mean square), with the largest misses on wide gaps. Their differences between two substrates under one metal beat predicting none, though for electrons only narrowly without the gaps of over 5 eV, but those between two metals on one substrate didn't: they were 0.44 eV off against 0.38, though 70% of those measured at 0.2 eV or more had the right sign. The works were compared with those of 62 pairs, mostly from liquid drops on ceramics or glass and then raised by 28% (the median by which the solid metals' calculated surface energies exceed their liquids' measured surface tensions), and were 0.76 J/m² too high on average, most of all on nitrides, SiC and diamond, and their differences were worse than predicting none (1.04 against 0.54 J/m²). The dipole is unchecked. Where two metals' barriers were calculated to differ by 0.65 eV or more, the measured difference was typically a third of that, so a ranking of metals is the calculation's, and may not hold in real contacts. The 25 electron barriers that were calculated at 0.6 eV or less, with 1.5 eV or more for holes, were 0.5 eV too low on average. About a fifth of the library was added after this comparison: most of its magnets, ordered alloys and semimetals, every crystal of over 24 atoms, and those with Pr, Nd or a noble gas. Eleven electron barriers with those metals, seven of them Cr's, were then 0.77 eV off, or 0.43 without Cr on BN, which was 2.2 eV too low. Three more were stopped unfinished.", "properties": {"electron barrier": {"bar": "missed, with an error in a change of substrate of 0.63 eV, against a bar of 0.40 and 1.31 for predicting no change", "least_change_taken_as_resolved": "0.65 eV"}, "hole barrier": {"bar": "missed, with an error in a change of substrate of 0.80 eV, against a bar of 0.40 and 1.71 for predicting no change", "least_change_taken_as_resolved": "0.8 eV"}}, "failed": {"a barrier's change between two metals on one substrate": "an error of 0.44 eV, against a bar of 0.40 and 0.38 for predicting no change", "work of separation": "an error in a change of 1.04 J/m², against a bar of 0.45 and 0.54 for predicting no change"}}, "known_limit": "Against measurements of liquid metals on crystals with a gap, this method's works of separation did worse than predicting no change. They are those of ideal, clean faces, and can be many times the measured ones, above all on diamond, SiC and nitrides.", "warnings": ["Under this face, AlInAs₂'s ordered cell has planes with unlike shares of In and Al, where a random alloy's are alike. So its bare levels and the values belong to this ordering and ending, and needn't be the alloy's.", "AlInAs₂ is a small ordered cell, which stands for a crystal whose mixed atoms are usually disordered. Its gap and band edges may differ from a random one's by a few tenths of an eV.", "Nothing tests how far the two crystals would react in time, or whether this interface could be grown. Other faces, endings or oxygen contents can give very different values."], "caution": "Some of these results are doubtful; see the notes after them.", "substrate": {"formula": "AlInAs2", "space_group": "P-4m2", "lattice_lengths_A": [4.14, 4.14, 5.898], "face": "(100)", "cells_in_the_ending": 1, "outer_planes_before_relaxing": "AlAs, InAs at 2.1 Å", "on_the_relaxed_bare_face": "each element's outermost atom lies at a depth of 0.0 Å for As, 0.8 Å for Al and 2.2 Å for In", "hse06_gap_eV": 1.4, "r2scan_rvv10_gap_without_spin_orbit_coupling_eV": 1.22, "spin_orbit_coupling_included": true, "bare_ionisation_energy_eV": 5.44, "bare_electron_affinity_eV": 4.04}, "film": {"formula": "W", "space_group": "Pm-3n", "lattice_lengths_A": [5.037, 5.037, 5.037], "face": "(110)", "cells_in_the_ending": 1, "outer_planes_before_relaxing": "W, W₂ at 0.9 Å, W₂ at 1.8 Å, W₂ at 2.7 Å (the cut goes through a plane of W₂, and leaves it partly filled, with W)", "note": "The lattice lengths are the unstrained crystal's, and the bare levels the strained film's.", "bare_work_function_eV": 4.16}, "fit": "2 cells of W(110) on 3 of AlInAs₂(100), with [1-10] along [011], in 73.3 Å² and 136 atoms; the film is strained by +1.4% and +0.7% in the plane and −0.7% along its normal", "values": {"electron_barrier_eV": 0.52, "hole_barrier_eV": 0.88, "work_of_separation_J_per_m2": 3.2, "shortest_distance_across_A": 2.56, "interface_dipole_eV": -0.41}, "standard_errors": {}, "definitions": {"electron_barrier_eV": "The substrate's conduction edge less the Fermi level.", "hole_barrier_eV": "The Fermi level less the substrate's valence edge.", "work_of_separation_J_per_m2": "The energy to part the interface into two relaxed slabs, with the film still strained.", "shortest_distance_across_A": "The shortest distance between an atom of the substrate and one of the film.", "interface_dipole_eV": "How far joining raises the film's levels against the substrate's, from where a common vacuum level puts them."}, "search": ["the learned potential PET-MAD, with D3's dispersion, relaxed 48 placings of 4 pairs of endings, and has a work of separation of 3.21 J/m² for this one", "AlInAs₂ ends, before relaxing and in one cell of its face, in AlAs, InAs at 2.1 Å", "W ends, before relaxing and in one cell of its face, in W, W₂ at 0.9 Å, W₂ at 1.8 Å, W₂ at 2.7 Å (the cut goes through a plane of W₂, and leaves it partly filled, with W)", "AlInAs₂'s indices are on its ordered cell's axes, and its (100) is the (110) face of its parent zincblende"], "other_endings": ["in the same DFT with W ending in W₂, W₂ at 0.9 Å, W₂ at 1.8 Å, W₂ at 2.7 Å, which ranks 0.27 J/m² behind: electron barrier 0.37 eV, hole barrier 1.03 eV, dipole +0.31 eV and work of separation 2.78 J/m², with a bare work function of 4.73 eV for W and W–As nearest across (its joined cell's furthest atom, of Al, moved 3.00 Å; less sure, for a rearranged joined cell)", "in the same DFT with AlInAs₂ ending in InAs, AlAs at 2.1 Å and W ending in W₂, W₂ at 0.9 Å, W₂ at 1.8 Å, W₂ at 2.7 Å, which ranks 0.31 J/m² behind: electron barrier 0.57 eV, hole barrier 0.83 eV, dipole +0.22 eV and work of separation 2.74 J/m², with a bare ionisation energy of 5.33 eV for AlInAs₂, a bare work function of 4.73 eV for W and W–As nearest across (its joined cell's furthest atom, of In, moved 1.85 Å; less sure, for a rearranged joined cell)"], "bonding": "shortest distance across 2.56 Å (W–As, the film's atom first); contacts within 1.17 times their covalent radii and 0.7 Å of both atoms' shortest: W–As 19.1 per nm² at 2.56–3.13 Å, W–Al 20.5 per nm² at 2.63–3.09 Å, W–In 2.7 per nm² at 3.19–3.20 Å", "structure": {"cell_A": [[4.14, 5.898, 0.0], [-8.28, 5.898, 0.0], [0.0, 0.0, 50.4]], "symbols": "In As Al As In As Al As In As Al As In As Al As In As Al As In As Al As In As Al As In As Al As In As Al As In As Al As In As Al As In As Al As In As Al As In As Al As In As Al As In As Al As In As Al As In As Al As W W W W W W W W W W W W W W W W W W W W W W W W W W W W W W W W W W W W W W W W W W W W W W W W W W W W W W W W W W W W W W W W", "substrate_atoms": 72, "positions_from_the_learned_potential_A": [[-4.14, 5.46, 7.19], [-2.07, 9.97, 6.53], [-2.07, 8.85, 8.72], [-4.14, 7.5, 8.78], [-4.14, 5.88, 10.88], [-2.07, 10.16, 10.84], [-2.07, 8.85, 12.92], [-4.14, 7.5, 12.92], [-4.14, 5.9, 14.99], [-2.07, 10.2, 14.99], [-2.07, 8.85, 17.06], [-4.14, 7.5, 17.06], [-4.14, 5.9, 19.13], [-2.07, 10.2, 19.13], [-2.07, 8.85, 21.2], [-4.14, 7.5, 21.2], [-4.14, 5.9, 23.27], [-2.07, 10.2, 23.27], [-2.07, 8.85, 25.36], [-4.16, 7.53, 25.39], [-4.29, 6.12, 27.6], [-2.0, 10.21, 27.43], [-2.05, 10.03, 29.98], [-3.76, 8.16, 29.47], [-4.14, 11.36, 7.19], [2.07, 4.08, 6.53], [-6.21, 8.85, 8.72], [0.0, 1.6, 8.78], [-4.14, 11.78, 10.88], [2.07, 4.27, 10.84], [2.07, 2.95, 12.92], [0.0, 1.6, 12.92], [0.0, 0.0, 14.99], [2.07, 4.3, 14.99], [2.07, 2.95, 17.06], [0.0, 1.6, 17.06], [0.0, 0.0, 19.13], [2.07, 4.3, 19.13], [2.07, 2.95, 21.2], [0.0, 1.6, 21.2], [0.0, 0.0, 23.27], [2.07, 4.3, 23.27], [2.05, 2.94, 25.35], [-0.02, 1.59, 25.32], [-4.2, 11.54, 27.18], [2.08, 4.02, 27.6], [1.96, 6.78, 30.19], [-0.06, 1.79, 28.92], [-0.0, 5.46, 7.19], [-2.07, 4.08, 6.53], [-2.07, 2.95, 8.72], [0.0, 7.5, 8.78], [0.0, 5.88, 10.88], [-2.07, 4.27, 10.84], [-2.07, 2.95, 12.92], [0.0, 7.5, 12.92], [-0.0, 5.9, 14.99], [-2.07, 4.3, 14.99], [-2.07, 2.95, 17.06], [0.0, 7.5, 17.06], [-0.0, 5.9, 19.13], [-2.07, 4.3, 19.13], [-2.07, 2.95, 21.2], [0.0, 7.5, 21.2], [-0.0, 5.9, 23.27], [-2.07, 4.3, 23.27], [-2.08, 2.92, 25.25], [0.02, 7.51, 25.35], [0.22, 5.8, 27.3], [-2.13, 4.67, 26.99], [-2.2, 3.13, 28.79], [-0.54, 7.23, 29.46], [1.91, 6.85, 43.87], [-0.43, 7.92, 43.18], [0.32, 4.58, 43.01], [-2.18, 3.27, 42.19], [-4.26, 4.74, 42.2], [-1.66, 6.23, 41.62], [1.44, 6.21, 41.5], [-0.11, 4.03, 40.54], [-0.12, 8.43, 40.56], [-2.67, 4.8, 39.7], [-1.67, 1.8, 39.67], [-0.11, 6.23, 38.83], [-2.18, 7.7, 38.84], [-3.73, 3.29, 37.94], [-0.62, 3.3, 37.94], [1.97, 6.98, 37.05], [-2.18, 5.51, 37.05], [-0.62, 7.72, 36.16], [0.41, 4.77, 36.16], [-2.18, 3.3, 35.28], [-4.24, 4.77, 35.28], [-1.67, 6.24, 34.4], [1.46, 6.26, 34.43], [-0.11, 4.03, 33.56], [-0.11, 8.45, 33.52], [-2.71, 4.79, 32.6], [-1.65, 1.87, 32.63], [-0.12, 6.21, 31.86], [-2.2, 7.71, 31.76], [-3.77, 3.17, 30.91], [-0.57, 3.48, 30.95], [-2.36, 5.5, 29.99], [-2.23, 9.79, 43.87], [-4.57, 10.87, 43.18], [-3.82, 7.53, 43.01], [-6.32, 6.22, 42.19], [-0.12, 1.79, 42.2], [-5.8, 9.18, 41.62], [-2.7, 9.16, 41.5], [-4.25, 6.98, 40.54], [-4.25, 11.38, 40.56], [-6.81, 7.75, 39.7], [-5.81, 4.75, 39.67], [-4.25, 9.18, 38.83], [1.96, 4.75, 38.84], [-7.87, 6.24, 37.94], [-4.76, 6.25, 37.94], [-2.17, 9.93, 37.05], [-6.32, 8.46, 37.05], [-4.76, 10.67, 36.16], [-3.73, 7.72, 36.16], [-6.31, 6.24, 35.27], [-0.1, 1.82, 35.29], [-5.8, 9.18, 34.41], [-2.68, 9.2, 34.42], [-4.25, 6.98, 33.5], [-4.24, 11.43, 33.56], [-6.83, 7.71, 32.58], [-5.79, 4.76, 32.62], [-4.2, 9.24, 31.84], [1.97, 4.73, 31.87], [-7.92, 6.12, 30.96], [-4.77, 6.3, 30.89], [-6.24, 8.61, 30.03]], "relaxed_positions_A": [[-4.14, 5.46, 7.19], [-2.07, 9.97, 6.53], [-2.07, 8.85, 8.72], [-4.14, 7.5, 8.78], [-4.14, 5.88, 10.88], [-2.07, 10.16, 10.84], [-2.07, 8.85, 12.92], [-4.14, 7.5, 12.92], [-4.14, 5.9, 14.99], [-2.07, 10.2, 14.99], [-2.07, 8.85, 17.06], [-4.14, 7.5, 17.06], [-4.14, 5.9, 19.13], [-2.07, 10.2, 19.13], [-2.07, 8.85, 21.2], [-4.14, 7.5, 21.2], [-4.14, 5.9, 23.27], [-2.07, 10.2, 23.27], [-2.09, 8.82, 25.35], [-4.16, 7.47, 25.41], [-4.42, 6.09, 27.71], [-2.04, 10.13, 27.44], [-2.06, 10.06, 30.03], [-3.62, 8.12, 29.46], [-4.14, 11.36, 7.19], [2.07, 4.08, 6.53], [-6.21, 8.85, 8.72], [0.0, 1.6, 8.78], [-4.14, 11.78, 10.88], [2.07, 4.27, 10.84], [2.07, 2.95, 12.92], [0.0, 1.6, 12.92], [0.0, 0.0, 14.99], [2.07, 4.3, 14.99], [2.07, 2.95, 17.06], [0.0, 1.6, 17.06], [0.0, 0.0, 19.13], [2.07, 4.3, 19.13], [2.07, 2.95, 21.2], [0.0, 1.6, 21.2], [0.0, 0.0, 23.27], [2.07, 4.3, 23.27], [2.07, 2.92, 25.35], [-0.03, 1.59, 25.33], [-4.2, 11.51, 27.17], [2.11, 3.96, 27.61], [2.02, 6.81, 30.24], [-0.11, 1.83, 28.88], [-0.0, 5.46, 7.19], [-2.07, 4.08, 6.53], [-2.07, 2.95, 8.72], [0.0, 7.5, 8.78], [0.0, 5.88, 10.88], [-2.07, 4.27, 10.84], [-2.07, 2.95, 12.92], [0.0, 7.5, 12.92], [0.0, 5.9, 14.99], [-2.07, 4.3, 14.99], [-2.07, 2.95, 17.06], [0.0, 7.5, 17.06], [0.0, 5.9, 19.13], [-2.07, 4.3, 19.13], [-2.07, 2.95, 21.2], [0.0, 7.5, 21.2], [0.0, 5.9, 23.27], [-2.07, 4.3, 23.27], [-2.09, 2.96, 25.29], [0.02, 7.51, 25.33], [0.27, 5.75, 27.26], [-2.17, 4.74, 27.03], [-2.25, 3.19, 28.83], [-0.33, 7.28, 29.34], [1.92, 6.89, 43.9], [-0.42, 7.96, 43.21], [0.34, 4.62, 43.04], [-2.17, 3.31, 42.22], [-4.24, 4.77, 42.23], [-1.64, 6.27, 41.65], [1.45, 6.25, 41.53], [-0.09, 4.07, 40.57], [-0.1, 8.47, 40.59], [-2.66, 4.84, 39.73], [-1.66, 1.84, 39.7], [-0.09, 6.27, 38.86], [-2.16, 7.74, 38.87], [-3.72, 3.33, 37.97], [-0.6, 3.34, 37.97], [1.98, 7.02, 37.08], [-2.16, 5.55, 37.08], [-0.6, 7.76, 36.19], [0.43, 4.81, 36.19], [-2.16, 3.34, 35.31], [-4.23, 4.81, 35.3], [-1.65, 6.28, 34.43], [1.46, 6.29, 34.43], [-0.1, 4.06, 33.57], [-0.09, 8.5, 33.55], [-2.68, 4.83, 32.62], [-1.64, 1.89, 32.67], [-0.11, 6.24, 31.81], [-2.19, 7.76, 31.82], [-3.75, 3.22, 30.98], [-0.53, 3.47, 30.95], [-2.28, 5.58, 30.03], [-2.22, 9.83, 43.9], [-4.56, 10.91, 43.21], [-3.8, 7.57, 43.04], [-6.31, 6.26, 42.22], [-0.1, 1.83, 42.23], [-5.78, 9.22, 41.65], [-2.69, 9.2, 41.53], [-4.23, 7.02, 40.57], [-4.24, 11.42, 40.59], [-6.8, 7.79, 39.73], [-5.8, 4.79, 39.7], [-4.23, 9.22, 38.86], [1.98, 4.79, 38.87], [-7.86, 6.28, 37.97], [-4.74, 6.29, 37.97], [-2.16, 9.97, 37.08], [-6.3, 8.5, 37.08], [-4.74, 10.71, 36.19], [-3.71, 7.76, 36.19], [-6.3, 6.28, 35.3], [-0.09, 1.85, 35.32], [-5.78, 9.22, 34.43], [-2.67, 9.23, 34.44], [-4.23, 7.03, 33.53], [-4.23, 11.45, 33.56], [-6.8, 7.73, 32.62], [-5.78, 4.79, 32.66], [-4.21, 9.27, 31.8], [1.96, 4.73, 31.86], [-7.87, 6.21, 30.97], [-4.76, 6.3, 30.87], [-6.2, 8.48, 29.99]], "largest_force_eV_per_A": 0.076}, "notes_on_the_results": {"warnings": ["The joined cell has rearranged, moving an atom of Al in AlInAs₂ by 3.9 Å, and another search could end elsewhere."]}, "run_times": ["structure search with the learned potential PET-MAD and D3 (136 atoms): 528 s on 16 vCPUs (AMD EPYC).", "r²SCAN+rVV10 potentials and edges of a bulk crystal in our DFT code (4 atoms): 4 s on 16 vCPUs (AMD EPYC).", "HSE06 band edges of a bulk crystal in our DFT code (4 atoms): 7 s on 16 vCPUs (AMD EPYC).", "r²SCAN+rVV10 relaxation of a slab in our DFT code, 7 runs (64 to 136 atoms): 50 to 729 s each on 16 vCPUs (AMD EPYC, Intel Xeon).", "r²SCAN+rVV10 single point of a slab in our DFT code, 3 runs (136 atoms): 249 to 482 s each on 60 vCPUs (AMD EPYC, Intel Xeon).", "r²SCAN+rVV10 single point of a slab in our DFT code, 4 runs (64 to 72 atoms): 74 to 172 s each on 16 vCPUs (AMD EPYC, Intel Xeon)."]}